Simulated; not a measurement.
{"series": "W clusters on α-cristobalite SiO₂(101) with 4.9 NH₂ per nm²", "what_changes": "the number of atoms", "about": "These values are gathered from the members' own records, and the series may have further members that aren't given here. A pair of members is compared in the methods that have both. The methods disagree on it if two put it in opposite orders, each by more than any stated margin, and it's otherwise too close to tell if one is within that margin. Signs are counted likewise. A percentage is null where the mean size is within the margin. Agreement between methods doesn't show that they're right.", "quantities": [{"quantity": "heaped less flat, for the whole cluster (positive if flat is lower), in eV", "methods_and_checks": ["Slab DFT in our DFT code, on the lowest flat and heaped clusters that a search with learned potentials and DFT found. Each semilocal method relaxed those, and any hybrid's or VASP's values are single points. A positive binding is a gain. One that breaks or much stretches a bond of the slab counts as reacted, and is used only where no other was found, or where most clusters react. A cluster is heaped if an atom sits on top of others, or stands over 1.2 Å above one and clearly further from the slab, so an upright one counts. Any other is called flat, and can be tilted, puckered or even three-dimensional. Either may be a saddle. This method missed our own marks against measurements. In r²SCAN+rVV10, dimers' binding on metals had a median error of 47% (0.09 eV; always guessing the measured median gives 34%), too strong in 6 of 14, with the right sign in 10 of 11 changes over 0.1 eV. Lone atoms' binding, nearly all on metals, had a median error of 26% (0.53 eV; always guessing the measured median gives 15%), too strong in 21 of 26, with the right sign in 48 of 62 changes over 0.1 eV. Whether the flat cluster of six is the lower gave the observed wetting in 50 of 59 pairs, and wrongly said 'wets' in 9 and 'does not wet' in 0, while guessing that metals alone are wetted gets 50. No nitride, silica or passivated face was among these. The search can miss a form's lowest cluster, and the slab, its mesh or a sheet's cell can be too small. A search of twice the effort from another seed, on 25 random pairs whose surface mostly stays intact, ended over 0.1 eV lower for 8 of 129 structures and as much higher for 1 (by at most 1.2 eV, or 11% of that one's binding against free atoms). It found 6 forms that the first hadn't, and missed 3. With a denser mesh (and a metal one layer thicker) or a wider sheet, the binding per atom of 12 clusters of four against free atoms moved by at most 0.09 eV (2%). Heaped less flat moved by at most 0.11 eV (10% of its mean size), but for one case whose new search missed the lowest heap, by 2.0 eV."], "members": [{"member": "2 atoms", "note": "Its flat form's atoms differ in height by 0.9 Å, so that form isn't a level layer. A reacted structure lies 1.4 eV lower in r²SCAN+rVV10. Its own record lists doubts.", "r²SCAN+rVV10": -0.01, "PBEsol": 0.06, "rev-vdW-DF2": -0.01, "HSE06+D3(BJ)": -0.15}, {"member": "3 atoms", "note": "A reacted structure lies 0.5 eV lower in r²SCAN+rVV10. Its own record lists doubts.", "r²SCAN+rVV10": -0.34, "PBEsol": -0.76, "rev-vdW-DF2": -0.73}, {"member": "4 atoms", "note": "Its flat form's atoms differ in height by 0.8 Å, so that form isn't a level layer. A reacted structure lies 0.8 eV lower in r²SCAN+rVV10. Its own record lists doubts.", "r²SCAN+rVV10": 0.53, "PBEsol": 0.72, "rev-vdW-DF2": 0.32, "HSE06+D3(BJ)": 0.62}, {"member": "5 atoms", "note": "A reacted structure lies 1.7 eV lower in r²SCAN+rVV10. Its own record lists doubts.", "r²SCAN+rVV10": -3.79}], "agreement": {"margin": 0.05, "all methods": {"on_each_member's_sign": {"agree": 2, "disagree": 1}, "on_each_pair's_order": {"agree": 3, "disagree": 0}}, "PBEsol against r²SCAN+rVV10": {"on_each_member's_sign": {"agree": 2, "disagree": 0, "too_close_to_tell": 1}, "on_each_pair's_order": {"agree": 3, "disagree": 0}, "mean_difference": -0.0533, "mean_absolute_difference_as_percent_of_the_mean_size": 77.3, "mean_absolute_difference_in_changes_between_members_as_percent_of_their_mean_size": 70.1}, "rev-vdW-DF2 against r²SCAN+rVV10": {"on_each_member's_sign": {"agree": 2, "disagree": 0, "too_close_to_tell": 1}, "on_each_pair's_order": {"agree": 3, "disagree": 0}, "mean_difference": -0.2, "mean_absolute_difference_as_percent_of_the_mean_size": 68.2, "mean_absolute_difference_in_changes_between_members_as_percent_of_their_mean_size": 44.8}, "HSE06+D3(BJ) against r²SCAN+rVV10": {"on_each_member's_sign": {"agree": 1, "disagree": 0, "too_close_to_tell": 1}, "on_each_pair's_order": {"agree": 1, "disagree": 0}, "mean_difference": -0.025, "mean_absolute_difference_as_percent_of_the_mean_size": 42.6, "mean_absolute_difference_in_changes_between_members_as_percent_of_their_mean_size": 42.6}}}, {"quantity": "binding of the last atom, against a lone adatom, in eV", "methods_and_checks": ["Slab DFT in our DFT code, on the lowest flat and heaped clusters that a search with learned potentials and DFT found. Each semilocal method relaxed those, and any hybrid's or VASP's values are single points. A positive binding is a gain. One that breaks or much stretches a bond of the slab counts as reacted, and is used only where no other was found, or where most clusters react. A cluster is heaped if an atom sits on top of others, or stands over 1.2 Å above one and clearly further from the slab, so an upright one counts. Any other is called flat, and can be tilted, puckered or even three-dimensional. Either may be a saddle. This method missed our own marks against measurements. In r²SCAN+rVV10, dimers' binding on metals had a median error of 47% (0.09 eV; always guessing the measured median gives 34%), too strong in 6 of 14, with the right sign in 10 of 11 changes over 0.1 eV. Lone atoms' binding, nearly all on metals, had a median error of 26% (0.53 eV; always guessing the measured median gives 15%), too strong in 21 of 26, with the right sign in 48 of 62 changes over 0.1 eV. Whether the flat cluster of six is the lower gave the observed wetting in 50 of 59 pairs, and wrongly said 'wets' in 9 and 'does not wet' in 0, while guessing that metals alone are wetted gets 50. No nitride, silica or passivated face was among these. The search can miss a form's lowest cluster, and the slab, its mesh or a sheet's cell can be too small. A search of twice the effort from another seed, on 25 random pairs whose surface mostly stays intact, ended over 0.1 eV lower for 8 of 129 structures and as much higher for 1 (by at most 1.2 eV, or 11% of that one's binding against free atoms). It found 6 forms that the first hadn't, and missed 3. With a denser mesh (and a metal one layer thicker) or a wider sheet, the binding per atom of 12 clusters of four against free atoms moved by at most 0.09 eV (2%). Heaped less flat moved by at most 0.11 eV (10% of its mean size), but for one case whose new search missed the lowest heap, by 2.0 eV."], "members": [{"member": "2 atoms", "note": "Its flat form's atoms differ in height by 0.9 Å, so that form isn't a level layer. A reacted structure lies 1.4 eV lower in r²SCAN+rVV10. Its own record lists doubts.", "r²SCAN+rVV10": 3.82, "PBEsol": 4.93, "rev-vdW-DF2": 4.62, "HSE06+D3(BJ)": 3.51}, {"member": "3 atoms", "note": "A reacted structure lies 0.5 eV lower in r²SCAN+rVV10. Its own record lists doubts.", "r²SCAN+rVV10": 4.09, "PBEsol": 4.9, "rev-vdW-DF2": 4.78}, {"member": "4 atoms", "note": "Its flat form's atoms differ in height by 0.8 Å, so that form isn't a level layer. A reacted structure lies 0.8 eV lower in r²SCAN+rVV10. Its own record lists doubts.", "r²SCAN+rVV10": 5.14, "PBEsol": 5.6, "rev-vdW-DF2": 5.03}, {"member": "5 atoms", "note": "A reacted structure lies 1.7 eV lower in r²SCAN+rVV10. Its own record lists doubts.", "r²SCAN+rVV10": 5.05, "PBEsol": 5.45, "rev-vdW-DF2": 5.41}, {"member": "6 atoms", "note": "A reacted structure lies 1.0 eV lower in r²SCAN+rVV10. Its own record lists doubts.", "r²SCAN+rVV10": 5.12, "PBEsol": 5.68, "rev-vdW-DF2": 5.39}], "agreement": {"margin": 0.05, "all methods": {"on_each_member's_sign": {"agree": 5, "disagree": 0}, "on_each_pair's_order": {"agree": 6, "disagree": 1, "too_close_to_tell": 3}}, "PBEsol against r²SCAN+rVV10": {"on_each_member's_sign": {"agree": 5, "disagree": 0}, "on_each_pair's_order": {"agree": 8, "disagree": 0, "too_close_to_tell": 2}, "mean_difference": 0.668, "mean_absolute_difference_as_percent_of_the_mean_size": 14.4, "mean_absolute_difference_in_changes_between_members_as_percent_of_their_mean_size": 48.2}, "rev-vdW-DF2 against r²SCAN+rVV10": {"on_each_member's_sign": {"agree": 5, "disagree": 0}, "on_each_pair's_order": {"agree": 7, "disagree": 1, "too_close_to_tell": 2}, "mean_difference": 0.402, "mean_absolute_difference_as_percent_of_the_mean_size": 9.6, "mean_absolute_difference_in_changes_between_members_as_percent_of_their_mean_size": 61.0}}}, {"quantity": "energy per atom over the bulk metal, in eV", "methods_and_checks": ["Slab DFT in our DFT code, on the lowest flat and heaped clusters that a search with learned potentials and DFT found. Each semilocal method relaxed those, and any hybrid's or VASP's values are single points. A positive binding is a gain. One that breaks or much stretches a bond of the slab counts as reacted, and is used only where no other was found, or where most clusters react. A cluster is heaped if an atom sits on top of others, or stands over 1.2 Å above one and clearly further from the slab, so an upright one counts. Any other is called flat, and can be tilted, puckered or even three-dimensional. Either may be a saddle. This method missed our own marks against measurements. In r²SCAN+rVV10, dimers' binding on metals had a median error of 47% (0.09 eV; always guessing the measured median gives 34%), too strong in 6 of 14, with the right sign in 10 of 11 changes over 0.1 eV. Lone atoms' binding, nearly all on metals, had a median error of 26% (0.53 eV; always guessing the measured median gives 15%), too strong in 21 of 26, with the right sign in 48 of 62 changes over 0.1 eV. Whether the flat cluster of six is the lower gave the observed wetting in 50 of 59 pairs, and wrongly said 'wets' in 9 and 'does not wet' in 0, while guessing that metals alone are wetted gets 50. No nitride, silica or passivated face was among these. The search can miss a form's lowest cluster, and the slab, its mesh or a sheet's cell can be too small. A search of twice the effort from another seed, on 25 random pairs whose surface mostly stays intact, ended over 0.1 eV lower for 8 of 129 structures and as much higher for 1 (by at most 1.2 eV, or 11% of that one's binding against free atoms). It found 6 forms that the first hadn't, and missed 3. With a denser mesh (and a metal one layer thicker) or a wider sheet, the binding per atom of 12 clusters of four against free atoms moved by at most 0.09 eV (2%). Heaped less flat moved by at most 0.11 eV (10% of its mean size), but for one case whose new search missed the lowest heap, by 2.0 eV."], "members": [{"member": "2 atoms", "note": "Its flat form's atoms differ in height by 0.9 Å, so that form isn't a level layer. A reacted structure lies 1.4 eV lower in r²SCAN+rVV10. Its own record lists doubts.", "r²SCAN+rVV10": 5.5, "PBEsol": 5.41, "rev-vdW-DF2": 5.19}, {"member": "3 atoms", "note": "A reacted structure lies 0.5 eV lower in r²SCAN+rVV10. Its own record lists doubts.", "r²SCAN+rVV10": 4.78, "PBEsol": 4.6, "rev-vdW-DF2": 4.37}, {"member": "4 atoms", "note": "Its flat form's atoms differ in height by 0.8 Å, so that form isn't a level layer. A reacted structure lies 0.8 eV lower in r²SCAN+rVV10. Its own record lists doubts.", "r²SCAN+rVV10": 4.15, "PBEsol": 4.02, "rev-vdW-DF2": 3.89}, {"member": "5 atoms", "note": "A reacted structure lies 1.7 eV lower in r²SCAN+rVV10. Its own record lists doubts.", "r²SCAN+rVV10": 3.8, "PBEsol": 3.7, "rev-vdW-DF2": 3.53}, {"member": "6 atoms", "note": "A reacted structure lies 1.0 eV lower in r²SCAN+rVV10. Its own record lists doubts.", "r²SCAN+rVV10": 3.55, "PBEsol": 3.45, "rev-vdW-DF2": 3.29}], "agreement": {"margin": 0.04, "all methods": {"on_each_member's_sign": {"agree": 5, "disagree": 0}, "on_each_pair's_order": {"agree": 10, "disagree": 0}}, "PBEsol against r²SCAN+rVV10": {"on_each_member's_sign": {"agree": 5, "disagree": 0}, "on_each_pair's_order": {"agree": 10, "disagree": 0}, "mean_difference": -0.12, "mean_absolute_difference_as_percent_of_the_mean_size": 2.8, "mean_absolute_difference_in_changes_between_members_as_percent_of_their_mean_size": 4.3}, "rev-vdW-DF2 against r²SCAN+rVV10": {"on_each_member's_sign": {"agree": 5, "disagree": 0}, "on_each_pair's_order": {"agree": 10, "disagree": 0}, "mean_difference": -0.302, "mean_absolute_difference_as_percent_of_the_mean_size": 6.9, "mean_absolute_difference_in_changes_between_members_as_percent_of_their_mean_size": 7.2}}}]}